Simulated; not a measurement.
{"series": "Adsorption of COS on monoclinic HfO₂(-111)", "what_changes": "how the surface is ended", "about": "These values are gathered from the members' own records, and the series may have further members that aren't given here. A pair of members is compared in the methods that have both. The methods disagree on it if two put it in opposite orders, each by more than any stated margin, and it's otherwise too close to tell if one is within that margin. Signs are counted likewise. A percentage is null where the mean size is within the margin. Agreement between methods doesn't show that they're right.", "quantities": [{"quantity": "adsorption energy, in eV", "methods_and_checks": ["Plane-wave PAW DFT, with one adsorbate in a periodic slab's cell. A learned potential proposed the poses, r²SCAN+rVV10 relaxed the best, and the other functionals took its lowest structure, which they relaxed again on metals and left as it was elsewhere, so another form may be lower in them. Each value is for the lowest structure found in which the adsorbate stays whole, counted from the clean slab and the free adsorbate, and is negative for binding. A member that reacted in every start, or in effect in its lowest structure, is missing. Reactions weren't searched for and no barrier was calculated, so a member with no remark on a lower product may be only metastable too. Members can also differ in their cell, as each one's coverage shows, and unlike surfaces in their slab's thickness and in how fully they're ended."], "members": [{"member": "bare monoclinic HfO₂(-111)", "note": "0.8 per nm²; O bonded to the surface's Hf at 2.20 Å; its class is unchecked against measurements", "r²SCAN+rVV10": -1.44, "rev-vdW-DF2": -1.11, "RPBE-D3": -0.65, "HSE06-D3": -1.58, "ωB97M-V": -1.54}, {"member": "fluorinated monoclinic HfO₂(-111), with 18.3 F per nm²", "note": "0.8 per nm²; O bonded to the surface's Hf at 2.51 Å, with 1 Hf–F bond of the slab opened; counted from a metastable form of the clean slab; its class is unchecked against measurements", "r²SCAN+rVV10": -0.45, "rev-vdW-DF2": -0.29, "RPBE-D3": -0.11, "HSE06-D3": -0.45, "ωB97M-V": -0.44}, {"member": "hydroxylated monoclinic HfO₂(-111), with 2.3 terminal OH and 2.3 bridging OH per nm²", "note": "0.8 per nm²; O bonded to the surface's Hf at 2.23 Å; its class is unchecked against measurements", "r²SCAN+rVV10": -1.09, "rev-vdW-DF2": -0.74, "RPBE-D3": -0.31, "HSE06-D3": -1.22, "ωB97M-V": -1.09}], "agreement": {"margin": 0.05, "all methods": {"on_each_member's_sign": {"agree": 3, "disagree": 0}, "on_each_pair's_order": {"agree": 3, "disagree": 0}}, "rev-vdW-DF2 against r²SCAN+rVV10": {"on_each_member's_sign": {"agree": 3, "disagree": 0}, "on_each_pair's_order": {"agree": 3, "disagree": 0}, "mean_difference": 0.28, "mean_absolute_difference_as_percent_of_the_mean_size": 28.2, "mean_absolute_difference_in_changes_between_members_as_percent_of_their_mean_size": 19.2}, "RPBE-D3 against r²SCAN+rVV10": {"on_each_member's_sign": {"agree": 3, "disagree": 0}, "on_each_pair's_order": {"agree": 3, "disagree": 0}, "mean_difference": 0.637, "mean_absolute_difference_as_percent_of_the_mean_size": 64.1, "mean_absolute_difference_in_changes_between_members_as_percent_of_their_mean_size": 45.5}, "HSE06-D3 against r²SCAN+rVV10": {"on_each_member's_sign": {"agree": 3, "disagree": 0}, "on_each_pair's_order": {"agree": 3, "disagree": 0}, "mean_difference": -0.09, "mean_absolute_difference_as_percent_of_the_mean_size": 9.1, "mean_absolute_difference_in_changes_between_members_as_percent_of_their_mean_size": 14.1}, "ωB97M-V against r²SCAN+rVV10": {"on_each_member's_sign": {"agree": 3, "disagree": 0}, "on_each_pair's_order": {"agree": 3, "disagree": 0}, "mean_difference": -0.03, "mean_absolute_difference_as_percent_of_the_mean_size": 3.7, "mean_absolute_difference_in_changes_between_members_as_percent_of_their_mean_size": 11.1}}}]}